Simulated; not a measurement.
{"formula": "VPd5Cu2", "space_group": "I4/mmm", "property": "plasma frequency and Fermi velocity", "method": {"name": "r²SCAN", "program": "The DFT code and BoltzTraP2 26.3.1", "known_error": "In our tests on 28 metals, its plasma frequencies missed the measured ones by 13% in the median and were mostly too high, most of all in the magnets Fe and FeSn, at 1.7 and 2.6 times the measured."}, "notes": ["BoltzTraP2 interpolated the bands from 1089 irreducible k-points. The sums over the Fermi surface are at 300 K, without spin–orbit coupling. The plasma frequency is Drude's, unscreened. All electrons are taken to have one mean free path λ, which isn't calculated. Correlations that make electrons heavier are left out.", "These are the figures of the magnetic order that is given, and can change much with that order.", "The remaining notes are on the crystal's structure and ground state.", "r²SCAN can give a metal moments that are too large, or that the real one lacks, and can choose the wrong order."], "structure": {"cell": {"a": 3.925, "c": 14.435}, "sites": [["V", "2a", 0, 0, 0], ["Pd", "2b", 0, 0, 0.5], ["Pd", "8g", 0, 0.5, 0.1303], ["Cu", "4e", 0, 0, 0.2505]], "relaxed_in": "r²SCAN", "starting_structure": "a guess, made by putting other elements into a known structure and scaling its cell"}, "values": {"plasma_frequency_eV": 3.1, "rms_fermi_velocity_1e5_m_per_s": 2.87, "resistivity_times_mean_free_path_1e-16_ohm_m2": 16.1, "lowest_plasma_frequency_eV": 2.85, "highest_plasma_frequency_eV": 3.21, "resistivity_times_mean_free_path_along_best_axis_1e-16_ohm_m2": 14.6, "resistivity_times_mean_free_path_along_worst_axis_1e-16_ohm_m2": 19.9}, "ground_state": {"method": "r²SCAN", "program": "dft", "energy_above_hull_meV_per_atom": 0, "magnetic_order": "antiferromagnetic"}, "notes_on_the_results": {"notes": ["The plasma frequency is 3.21 eV in the ab plane and 2.85 along c, with a root mean square of 3.10. On their own k-mesh, these sums have 0.62 states per eV and atom at the Fermi level.", "The resistivity times λ is 14.6 × 10⁻¹⁶ Ω m² in the ab plane and 19.9 along c, with a harmonic mean of 16.1."]}, "run_times": {"this_property": ["r²SCAN single point with band energies, 14 runs (16 atoms, 400 k-points, spin-polarised): from 68 s (bands at 272 k-points) to 3.3 min (bands at 160 k-points) on 16 vCPUs, summing to 32 min.", "BoltzTraP2, band interpolation and Boltzmann transport, 4 runs (16 atoms, 24 bands): from 5 s (80 irreducible k-points) to 10 s (1,089 irreducible k-points) on 4 vCPUs (AMD EPYC), summing to 26 s.", "Together these used 8.5 vCPU-hours."]}}